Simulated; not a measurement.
{"reaction": "TaBr5 + SiH2 → Ta(SiH2Br)Br4", "what": "Insertion in the gas: SiH2 inserts into the Ta–Br bond.", "about": "One reaction of two uncharged molecules in the gas. The first is a precursor for atomic layer or chemical vapour deposition, a fragment of one or the product of its earlier exchanges, and the other a co-reactant, etchant, by-product or radical that it may meet. Such reactions run where doses overlap, and are only analogues of those on a surface. The reaction was listed by rule, so the same pair may react faster in another way, and its molecules may never have been made. Each is taken as a monomer, though some, such as BH3 and many of Al's, dimerise. Formulas show which atoms are joined, and no multiple bonds.", "method": {"program": "PySCF 2.15.1, in Gaussian basis sets with density fitting. Elements beyond Kr have scalar-relativistic core potentials, and lighter ones no relativity.", "search": "The learned potential OrbMol-v2 searched each molecule's shapes, conformers and spins. It sought the path from random guesses with the bonds half made, and by drawing the free molecules together, and followed each saddle down on both sides. Isomers of one complex are taken to interconvert freely.", "structures": "The lowest few forms of each molecule and the lowest path's saddles were relaxed in ωB97X-D3(BJ), in def2-TZVP with def2-SVP on C and H. So were that path's intermediates, and the reactants' complex and the deepest one where the potential binds them by over 34 kJ/mol, in one whole spin. That functional also gave the harmonic vibrations (by finite differences), the dipoles, the Mayer bond orders and the Hirshfeld charges, whose free atoms are spherical, spin-restricted Hartree–Fock ones.", "energies": "Single points on those structures in def2-TZVPD, with no counterpoise correction. ωB97M-V is the main method, and each molecule has the spin that is lowest in it. Open shells are unrestricted, and so is a singlet saddle, pair's complex or molecule with a partly filled d shell, where ωB97X-D3(BJ) finds that lower. Those states were tested for stability only in that functional, from which the others start. The d⁰ molecules of Cr, Ru and Os were tested too, unless a doubt says otherwise, but are taken as open shells only where all four functionals prefer that by 8 kJ/mol or more, since exact exchange favours it. Other singlet molecules are restricted and untested. r²SCAN has no exact exchange, and usually puts barriers too low. Spin–orbit coupling is left out, but for the levels of free O, OH and halogen atoms, which are from separate first-order PBE0 runs in our DFT code.", "CCSD(T)": "On restricted Hartree–Fock orbitals with a frozen core, in def2-TZVPP, plus MP2's change on going to def2-QZVPP. It isn't extrapolated to a complete basis. Transition metals' outer s and p shells, and the d shells of Ga to Br and In to I, are correlated in these valence bases with no counterpoise correction, which overbinds their saddles and complexes (by up to 26 kJ/mol, or 39%, in a few tests in MP2).", "thermal_terms": "Ideal gases at 1 bar, of rigid rotors with unscaled harmonic vibrations, each in one conformer. The entropy of modes under about 100 cm⁻¹ is damped by Grimme's formula. All the methods share these terms.", "rates": "Transition-state theory from the free reactants over each saddle, with Eckart's tunnelling. That is in series with their meeting, as hard spheres 5 Å across, and with the products' parting, by detailed balance with such a meeting (or for a single product, with its falling apart at kT/h). They're forward rates, in the limit of high pressure, with any complex in a steady state. An error of 10 kJ/mol changes one eightfold at 300 °C. The shared entropies' error can be tenfold too, and isn't in the spread."}, "known_errors": ["Against measurements on small molecules, ωB97M-V missed three of our five marks. Its reaction enthalpies are off by 7 kJ/mol on average (8%) in 27 cases with no transition metal, which passed, and by 20 (24%) in 14 with one, which missed. Its 16 rates of abstraction are off threefold on average, which passed. Its 12 other rates are off twentyfold, and their changes between like cases by 106%, which missed. The worst are its only two of transition metals: Ti(NMe2)4 with NH3 is ten million times too slow, for no known reason, and Fe(CO)4 with H2, which changes spin, 20,000 times too fast. Its 20 activation energies are off by 7 kJ/mol (42%), which missed. In that order CCSD(T), which lacks that Ti case, is off by 6%, 16%, elevenfold, eightfold and 21%. Four more cases have no calculated rate. Nearly all the rates are of silanes and germanes, and none is of Mo, W, Ru, Rh or Ir, nor of an exchange between centres, a silylation, an addition to an oxo or a transfer of O.", "In 47 random cases with a rate, most of them small, a separate search from other random starts gave one over ten times higher in 1 (2%), by 300,000 times, and over ten times lower in 2.", "DFT refines only the potential's lowest saddle for a stage, unless that fails. "], "molecules": {"TaBr5": {"spin": "singlet", "reacting_bonds": ["Ta–Br 2.46 Å, order 1.15"], "charges_e": ["Ta +0.48"], "dipole_D": 0.01, "symmetry_number": 6}, "SiH2": {"spin": "singlet", "dipole_D": 0.27, "symmetry_number": 2}, "Ta(SiH2Br)Br4": {"spin": "singlet", "reacting_bonds": ["Ta–Si 2.56 Å, order 0.87", "Si–Br 2.28 Å, order 0.93"], "charges_e": ["Ta +0.36", "Si +0.17"], "dipole_D": 1.78, "symmetry_number": 1}}, "the_parted_bond_in_the_product": "Ta–Br 2.85 Å, order 0.41", "reaction_enthalpy_at_298_K_kJ_mol": {"ωB97M-V": -212.3, "PW6B95-D3(BJ)": -223.8, "PBE0-D3(BJ)": -229.4, "r²SCAN-D4": -221.0, "CCSD(T)": -212.2, "range": "17.2 kJ/mol, 8% of their mean size", "signs": "agree"}, "of_which_zero_point_kJ_mol": 17.2, "reaction_entropy_at_298_K_J_mol_K": -157.4, "ωB97M-V_reaction_free_energy_at_1_bar_kJ_mol": {"100 °C": -153.2, "200 °C": -137.0, "300 °C": -120.9, "400 °C": -104.9}, "paths": [{"whole_spin": "singlet", "tries": 64, "path": "The lowest found. A lower one may exist.", "stages": [{"no_barrier": "On the potential the free reactants can fall together into the product with no barrier. ωB97X-D3(BJ) single points at 21 places on that approach, from +2 to -269 kJ/mol over those molecules in their lowest spins, show none over 4 kJ/mol, though one between two of them wouldn't show, and that functional and basis tend to bind more than ωB97M-V does."}], "lowest_complexes_found": [{"what": "the reactants' complex", "enthalpy_over_the_free_reactants_at_298_K_kJ_mol": {"ωB97M-V": -118.3, "PW6B95-D3(BJ)": -132.7, "PBE0-D3(BJ)": -133.0, "r²SCAN-D4": -126.8, "range": "14.7 kJ/mol, 12% of their mean size", "signs": "agree"}, "entropy_at_298_K_J_mol_K": -149.8, "parting": ["Ta–Br 2.63 Å, order 0.63"], "forming": ["Ta–Si 3.18 Å, order 0.26", "Si–Br 2.43 Å, order 0.72"], "other_bonds_between_the_two": ["Ta–H 1.94 Å, order 0.40"], "charge_on_the_first_reactants_atoms_e": 0.07}]}], "rates": {"no_saddle": "The methods enter only by the reaction's free energy, so their agreement says nothing of the rate's error.", "°C": [100, 200, 300, 400], "log10_rate_constant_cm3_per_molecule_and_s": {"hard spheres": [-9.4, -9.3, -9.3, -9.3]}, "ωB97M-V_log10_chance_per_collision": [0.0, 0.0, 0.0, 0.0], "ωB97M-V_limited_at_300_°C_by": "the reactants' meeting, so this is only a ceiling, and the need to line up can make the real rate far lower"}, "doubts": ["A single product has to lose its energy in collisions, so at a reactor's low pressure the rate can be far lower, or the product may fall apart in another way."], "notes_on_the_results": {"doubts": ["In the product the parted bond is only 0.39 Å longer than it was, so some of it remains, as a bridge or as in a σ complex."]}, "run_times": ["search over shapes, conformers and spins, with the learned potential OrbMol-v2, 3 runs (3 to 9 atoms): 13 to 41 s each on 4 vCPUs (AMD EPYC, Intel Xeon).", "ωB97X-D3(BJ) relaxations and vibrations, and single points in four functionals, in PySCF (6 atoms): 1,615 s on 8 vCPUs (AMD EPYC).", "ωB97X-D3(BJ) relaxations and vibrations, and single points in four functionals, in PySCF (3 atoms): 13 s on 4 vCPUs (AMD EPYC).", "ωB97X-D3(BJ) relaxations and vibrations, and single points in four functionals, in PySCF (9 atoms): 1,108 s on 16 vCPUs (AMD EPYC).", "search for a reaction's path, with the learned potential OrbMol-v2 (9 atoms): 125 s on 16 vCPUs (Intel Xeon).", "ωB97X-D3(BJ) single points along a path, in PySCF (9 atoms): 394 s on 16 vCPUs (AMD EPYC).", "ωB97X-D3(BJ) relaxation of a complex, its vibrations, and single points in four functionals, in PySCF (9 atoms): 1,590 s on 16 vCPUs (AMD EPYC).", "CCSD(T) in a triple-zeta basis, and MP2 in that and a quadruple-zeta one, in PySCF, 2 runs (6 to 9 atoms): 2,667 to 3,279 s each on 32 vCPUs (AMD EPYC).", "CCSD(T) in a triple-zeta basis, and MP2 in that and a quadruple-zeta one, in PySCF (3 atoms): 7 s on 4 vCPUs (AMD EPYC)."]}